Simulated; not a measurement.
{"series": "Wet etching by two HF, with 3 further water molecules: Si–H, with H or SiH₃ on the centre", "what_changes": "the number of SiH₃ groups on the centre", "about": "These values are gathered from the members' own records, and the series may have further members that aren't given here. A pair of members is compared in the methods that have both. The methods disagree on it if two put it in opposite orders, each by more than any stated margin, and it's otherwise too close to tell if one is within that margin. Signs are counted likewise. A percentage is null where the mean size is within the margin. Agreement between methods doesn't show that they're right.", "quantities": [{"quantity": "the free-energy barrier at 25 °C, in kJ/mol, as the largest rise from the separate reactants, their complex or an intermediate", "methods_and_checks": ["Each cluster is a free molecule, whose name gives the bond that breaks after a dash, or as atoms 1 and 2 of its SMILES, and one step's rate isn't a film's etch rate. The functionals' values are def2-TZVPD single points by PySCF 2.15.1, in SMD water unless another continuum is named, on B3LYP-D4's structures, which a learned potential proposed, and with B3LYP-D4's vibrations. Any CCSD(T) is Psi4 1.11's DLPNO, with MP2's correction to the basis limit and ωB97M-V's solvation. The separate reactants are the cluster alone, and the etchant with its waters, each at 1 mol/L but for water, which is pure. Every method's barrier is along the path whose top is the lowest found by ωB97M-V, though it may start from a minimum beside that path, and every method's highest free energy is on that same path, which needn't be the lowest by the other methods. These calculations missed their check against measurements. ωB97M-V's barriers are 13 kJ/mol (17%) off on average for molecules in water, and order 49 of 53 clearly different pairs rightly, but its differences are about as far off as the measured ones are large. Against films' etch rates it's 27 kJ/mol (30%) off for Si, Ge and their compounds, and 44 (54%) too low for metals' oxides. It orders only 24 of 35 clear pairs of films rightly, and wrongly makes nitride faster than silica in dilute HF, and Ge slower than Si in H₂O₂.", "The etchant's parts start together, and the cost of bringing them together from a dilute bath is left out."], "members": [{"member": "SiH(SiH₃)₂–H", "note": "Associative. Its zero leaves out the coming together of HF and HF from a dilute bath, whose free energy is +4 kJ/mol by ωB97M-V at 1 mol/L, from three waters round each.", "ωB97M-V": 92.5, "PBE0-D3(BJ)": 90.9, "r²SCAN-D4": 83.3, "LC-ωPBE-D3(BJ)": 94.7, "CCSD(T)": 108.6, "ωB97M-V in C-PCM": 106.7}, {"member": "Si(SiH₃)₃–H", "note": "Direct. Its zero leaves out the coming together of HF and HF from a dilute bath, whose free energy is +4 kJ/mol by ωB97M-V at 1 mol/L, from three waters round each.", "ωB97M-V": 101.2, "PBE0-D3(BJ)": 101.0, "r²SCAN-D4": 89.9, "LC-ωPBE-D3(BJ)": 105.2, "CCSD(T)": 118.0, "ωB97M-V in C-PCM": 114.1}], "agreement": {"margin": 4.0, "all methods": {"on_each_member's_sign": {"agree": 2, "disagree": 0}, "on_each_pair's_order": {"agree": 1, "disagree": 0}}, "PBE0-D3(BJ) against ωB97M-V": {"on_each_member's_sign": {"agree": 2, "disagree": 0}, "on_each_pair's_order": {"agree": 1, "disagree": 0}, "mean_difference": -0.9, "mean_absolute_difference_as_percent_of_the_mean_size": 0.9, "mean_absolute_difference_in_changes_between_members_as_percent_of_their_mean_size": 16.1}, "r²SCAN-D4 against ωB97M-V": {"on_each_member's_sign": {"agree": 2, "disagree": 0}, "on_each_pair's_order": {"agree": 1, "disagree": 0}, "mean_difference": -10.2, "mean_absolute_difference_as_percent_of_the_mean_size": 10.6, "mean_absolute_difference_in_changes_between_members_as_percent_of_their_mean_size": 24.1}, "LC-ωPBE-D3(BJ) against ωB97M-V": {"on_each_member's_sign": {"agree": 2, "disagree": 0}, "on_each_pair's_order": {"agree": 1, "disagree": 0}, "mean_difference": 3.1, "mean_absolute_difference_as_percent_of_the_mean_size": 3.2, "mean_absolute_difference_in_changes_between_members_as_percent_of_their_mean_size": 20.7}, "CCSD(T) against ωB97M-V": {"on_each_member's_sign": {"agree": 2, "disagree": 0}, "on_each_pair's_order": {"agree": 1, "disagree": 0}, "mean_difference": 16.4, "mean_absolute_difference_as_percent_of_the_mean_size": 17.0, "mean_absolute_difference_in_changes_between_members_as_percent_of_their_mean_size": 8.0}, "ωB97M-V in C-PCM against ωB97M-V": {"on_each_member's_sign": {"agree": 2, "disagree": 0}, "on_each_pair's_order": {"agree": 1, "disagree": 0}, "mean_difference": 13.5, "mean_absolute_difference_as_percent_of_the_mean_size": 14.0, "mean_absolute_difference_in_changes_between_members_as_percent_of_their_mean_size": 14.9}}}, {"quantity": "the path's highest free energy above the separate reactants at 25 °C, in kJ/mol", "methods_and_checks": ["Each cluster is a free molecule, whose name gives the bond that breaks after a dash, or as atoms 1 and 2 of its SMILES, and one step's rate isn't a film's etch rate. The functionals' values are def2-TZVPD single points by PySCF 2.15.1, in SMD water unless another continuum is named, on B3LYP-D4's structures, which a learned potential proposed, and with B3LYP-D4's vibrations. Any CCSD(T) is Psi4 1.11's DLPNO, with MP2's correction to the basis limit and ωB97M-V's solvation. The separate reactants are the cluster alone, and the etchant with its waters, each at 1 mol/L but for water, which is pure. Every method's barrier is along the path whose top is the lowest found by ωB97M-V, though it may start from a minimum beside that path, and every method's highest free energy is on that same path, which needn't be the lowest by the other methods. These calculations missed their check against measurements. ωB97M-V's barriers are 13 kJ/mol (17%) off on average for molecules in water, and order 49 of 53 clearly different pairs rightly, but its differences are about as far off as the measured ones are large. Against films' etch rates it's 27 kJ/mol (30%) off for Si, Ge and their compounds, and 44 (54%) too low for metals' oxides. It orders only 24 of 35 clear pairs of films rightly, and wrongly makes nitride faster than silica in dilute HF, and Ge slower than Si in H₂O₂.", "The etchant's parts start together, and the cost of bringing them together from a dilute bath is left out."], "members": [{"member": "SiH(SiH₃)₂–H", "ωB97M-V": 92.5, "PBE0-D3(BJ)": 90.9, "r²SCAN-D4": 83.3, "LC-ωPBE-D3(BJ)": 94.7, "CCSD(T)": 108.6, "ωB97M-V in C-PCM": 106.7}, {"member": "Si(SiH₃)₃–H", "ωB97M-V": 101.2, "PBE0-D3(BJ)": 101.0, "r²SCAN-D4": 89.9, "LC-ωPBE-D3(BJ)": 105.2, "CCSD(T)": 118.0, "ωB97M-V in C-PCM": 114.1}], "agreement": {"margin": 4.0, "all methods": {"on_each_member's_sign": {"agree": 2, "disagree": 0}, "on_each_pair's_order": {"agree": 1, "disagree": 0}}, "PBE0-D3(BJ) against ωB97M-V": {"on_each_member's_sign": {"agree": 2, "disagree": 0}, "on_each_pair's_order": {"agree": 1, "disagree": 0}, "mean_difference": -0.9, "mean_absolute_difference_as_percent_of_the_mean_size": 0.9, "mean_absolute_difference_in_changes_between_members_as_percent_of_their_mean_size": 16.1}, "r²SCAN-D4 against ωB97M-V": {"on_each_member's_sign": {"agree": 2, "disagree": 0}, "on_each_pair's_order": {"agree": 1, "disagree": 0}, "mean_difference": -10.2, "mean_absolute_difference_as_percent_of_the_mean_size": 10.6, "mean_absolute_difference_in_changes_between_members_as_percent_of_their_mean_size": 24.1}, "LC-ωPBE-D3(BJ) against ωB97M-V": {"on_each_member's_sign": {"agree": 2, "disagree": 0}, "on_each_pair's_order": {"agree": 1, "disagree": 0}, "mean_difference": 3.1, "mean_absolute_difference_as_percent_of_the_mean_size": 3.2, "mean_absolute_difference_in_changes_between_members_as_percent_of_their_mean_size": 20.7}, "CCSD(T) against ωB97M-V": {"on_each_member's_sign": {"agree": 2, "disagree": 0}, "on_each_pair's_order": {"agree": 1, "disagree": 0}, "mean_difference": 16.4, "mean_absolute_difference_as_percent_of_the_mean_size": 17.0, "mean_absolute_difference_in_changes_between_members_as_percent_of_their_mean_size": 8.0}, "ωB97M-V in C-PCM against ωB97M-V": {"on_each_member's_sign": {"agree": 2, "disagree": 0}, "on_each_pair's_order": {"agree": 1, "disagree": 0}, "mean_difference": 13.5, "mean_absolute_difference_as_percent_of_the_mean_size": 14.0, "mean_absolute_difference_in_changes_between_members_as_percent_of_their_mean_size": 14.9}}}]}